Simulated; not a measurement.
{"formula": "Ag2ZnSiTe4", "space_group": "I-42m", "property": "Seebeck coefficient against doping and temperature", "of": {"carriers": "electrons"}, "method": {"name": "Boltzmann equation at a constant relaxation time, on HSE06's bands with spin–orbit coupling, as our own script fitted them to its levels and r²SCAN's", "program": "The DFT code and BoltzTraP2 26.3.1", "known_error": "In our tests on 16 doped crystals with gaps under 1 eV in r²SCAN, it missed 66 measured coefficients by 20 μV/K in the median, and nine in ten by under 70."}, "notes": ["BoltzTraP2 interpolated the bands from 124 k-points that symmetry leaves distinct, and misses further points near the edges by about 2 meV.", "Each mass is that of one parabolic band with as many electrons and the same conductivity or Seebeck coefficient. Those are of the electrons alone, and count the undoped crystal's own among them.", "The values without an axis are for grains of all orientations side by side.", "While one sign of carrier conducts, the coefficient depends on how the relaxation time changes with energy, and not on its length. The second set of values has scattering in proportion to the density of states, which in doped crystals missed measurements by more, nearly always falling short, and sometimes had the wrong sign.", "Doping only moves the Fermi level in the static crystal's bands, which is crude at 10²¹ per cm³. Phonon drag and polarons are left out, and whether the crystal can be so doped or so heated isn't calculated.", "The remaining notes are on the crystal's structure and ground state.", "The ground state's two gaps alone don't show whether spin–orbit coupling has inverted the bands.", "r²SCAN+rVV10 puts Cu's and Ag's filled d levels too high, so such a compound's gap is typically 0.6 to 1.1 eV too narrow, and can close.", "With spin–orbit coupling a gap in r²SCAN+rVV10 is usually too narrow, unless the bands are inverted, so it needn't be nearer the real one than the gap without."], "caution": "Some of these results are doubtful; see the notes after them.", "values": {"net_doping_per_cm3": [1e+18, 1e+19, 1e+20, 1e+21], "seebeck_coefficient_microvolt_per_K": {"300 K": [-247, -130, -65, null], "600 K": [-415, -245, -121, null], "900 K": [-484, -327, -172, null]}, "seebeck_coefficient_with_scattering_by_density_of_states_microvolt_per_K": {"300 K": [-167, -13, -20, null], "600 K": [-276, -99, -25, null], "900 K": [-351, -174, -46, null]}, "seebeck_coefficient_by_axis_microvolt_per_K": {"a": {"300 K": [-247, -131, -66, null], "600 K": [-417, -247, -125, null], "900 K": [-491, -334, -180, null]}, "c": {"300 K": [-248, -130, -61, null], "600 K": [-409, -238, -109, null], "900 K": [-463, -309, -148, null]}}, "conductivity_over_relaxation_time_1e18_per_ohm_m_s": {"300 K": [0.2, 1.6, 11, null], "600 K": [0.14, 1.3, 9.7, null], "900 K": [0.12, 1.0, 8.6, null]}, "conductivity_over_relaxation_time_by_axis_1e18_per_ohm_m_s": {"a": {"300 K": [0.22, 1.8, 12, null], "600 K": [0.16, 1.4, 11, null], "900 K": [0.13, 1.2, 9.8, null]}, "c": {"300 K": [0.17, 1.3, 8.4, null], "600 K": [0.12, 1.1, 7.5, null], "900 K": [0.092, 0.81, 6.3, null]}}, "undoped_seebeck_coefficient_microvolt_per_K": {"600 K": -350, "900 K": -232}, "undoped_seebeck_coefficient_with_scattering_by_density_of_states_microvolt_per_K": {"600 K": -542, "900 K": -362}, "undoped_seebeck_coefficient_by_axis_microvolt_per_K": {"a": {"600 K": -362, "900 K": -252}, "c": {"600 K": -317, "900 K": -178}}, "undoped_conductivity_over_relaxation_time_1e18_per_ohm_m_s": {"600 K": 0.0015, "900 K": 0.037}, "undoped_conductivity_over_relaxation_time_by_axis_1e18_per_ohm_m_s": {"a": {"600 K": 0.0016, "900 K": 0.04}, "c": {"600 K": 0.0012, "900 K": 0.03}}, "undoped_carriers_of_each_sign_per_cm3": {"600 K": 7300000000000000.0, "900 K": 2.4e+17}, "fermi_level_above_the_conduction_band_bottom_eV": {"300 K": [0.0, 0.1, 0.24, null], "600 K": [-0.09, 0.04, 0.22, null], "900 K": [-0.22, -0.04, 0.18, null]}, "conductivity_mass_in_electron_masses": {"300 K": [0.14, 0.17, 0.27, null], "600 K": [0.2, 0.22, 0.29, null], "900 K": [0.26, 0.27, 0.33, null]}, "seebeck_mass_in_electron_masses": {"300 K": [0.14, 0.23, 0.47, null], "600 K": [0.27, 0.32, 0.49, null], "900 K": [0.4, 0.42, 0.54, null]}, "highest_power_factor_over_relaxation_time_1e10_W_per_m_K2_s": {"300 K": 4.6, "600 K": 15, "900 K": 30}, "doping_at_that_power_factor_per_cm3": {"300 K": 6e+19, "600 K": 8e+20, "900 K": 9e+20}, "seebeck_coefficient_at_that_power_factor_microvolt_per_K": {"300 K": -83, "600 K": -59, "900 K": -81}, "with_a_coefficient_of_at_least_100_microvolt_per_K": {"highest_power_factor_over_relaxation_time_1e10_W_per_m_K2_s": {"300 K": 4.4, "600 K": 14, "900 K": 29}, "doping_at_that_power_factor_per_cm3": {"300 K": 3e+19, "600 K": 1e+20, "900 K": 5e+20}, "seebeck_coefficient_at_that_power_factor_microvolt_per_K": {"300 K": -100, "600 K": -114, "900 K": -101}}, "gap_of_these_bands_eV": 0.75}, "structure": {"cell": {"a": 6.047, "c": 12.875}, "sites": [["Ag", "4d", 0, 0.5, 0.25], ["Zn", "2a", 0, 0, 0], ["Si", "2b", 0, 0, 0.5], ["Te", "8i", 0.2402, 0.2402, 0.3837]], "relaxed_in": "r²SCAN+rVV10", "starting_structure": "a guess, made by putting other elements into a structure that a learned potential had relaxed, and scaling its cell"}, "ground_state": {"method": "r²SCAN+rVV10", "program": "dft", "energy_above_hull_meV_per_atom": 34, "magnetic_order": "none"}, "notes_on_the_results": {"notes": ["The bands are r²SCAN's, corrected by a fit to HSE06's own levels at 36 k-points. Near the edges the fit misses a point that is left out of it by about 3 meV, on average.", "The bands have a gap of 0.75 eV, against a gap of 0.32 eV in r²SCAN with spin–orbit coupling. HSE06 was made self-consistent on a thin k-mesh, which can widen a narrow gap by about 0.05 eV.", "Within 0.3 eV of their bottom, the conduction bands have minima at Γ (one valley) and at the zone-boundary point k = (0.5, 0.5, 0) (2 valleys, 0.12 eV higher). Here k is in the reciprocal axes of the conventional cell. Valleys with a barrier of under 15 meV between them count as one.", "The undoped crystal's own electrons and holes change the coefficient by 10 μV/K or more up to 10¹⁸ per cm³ at 900 K, and the second set's often at heavier doping and lower temperature too. Those values hang on the gap, and on giving electrons and holes the same relaxation time.", "The undoped values hang on the gap, and the coefficient above all on the assumption that electrons and holes have the same relaxation time. At 600 K they hold only for a perfect crystal, since a real one's defects can outnumber so few carriers. At 300 K the gap is too wide for the sums to give them.", "A null Seebeck coefficient at one doping is where the Fermi level would lie over 0.5 eV beyond the gap, which wasn't calculated.", "The highest power factor is sought among the dopings of 10¹⁷ to 10²¹ per cm³ that give the coefficient the carriers' own sign, and leave the Fermi level within 0.5 eV of the gap. At 600 and 900 K it is still rising at one of those limits. At 300, 600 and 900 K its coefficient is under 100 μV/K in size, so the carriers' own conduction of heat would leave a poor thermoelectric."]}, "run_times": {"this_property": ["r²SCAN single point, 2 runs (8 atoms): 12 s (36 k-points) and 18 s (144 k-points) on 4 vCPUs (Intel Xeon).", "r²SCAN single point with band energies, 2 runs (8 atoms, 5×5×5 k-mesh): 16 s (bands at 3 k-points) and 39 s (bands at 70 k-points) on 4 vCPUs (Intel Xeon).", "r²SCAN+SOC single point with band energies, 4 runs (8 atoms, 75 k-points): from 15 s (bands at 24 k-points) to 31 s (bands at 65 k-points) on 16 vCPUs (AMD EPYC), summing to 83 s.", "r²SCAN+SOC single point with band energies (8 atoms, 75 k-points, bands at 5 k-points): 33 s on 4 vCPUs (AMD EPYC).", "Gaussian-process model of a hybrid's correction to the bands, 3 runs: 1 s each on 4 vCPUs (AMD EPYC), summing to 3 s.", "HSE06+SOC single point with band energies, 2 runs (8 atoms, 16 k-points, light settings): 2.1 min (bands at 13 k-points) and 2.5 min (bands at 18 k-points) on 16 vCPUs (AMD EPYC).", "BoltzTraP2, band interpolation and Boltzmann transport (8 atoms, 10 bands, 124 irreducible k-points): 7 s on 4 vCPUs (AMD EPYC).", "BoltzTraP2, band interpolation and search for valleys (8 atoms, 10 bands, 124 irreducible k-points): 6 s on 4 vCPUs (AMD EPYC).", "Together these used 1.7 vCPU-hours."]}}